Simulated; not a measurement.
{"formula": "CaAgGa2", "space_group": "Pnma", "property": "plasma frequency and Fermi velocity", "method": {"name": "r²SCAN", "program": "The DFT code and BoltzTraP2 26.3.1", "known_error": "In our tests on 28 metals, its plasma frequencies missed the measured ones by 13% in the median and were mostly too high, most of all in the magnets Fe and FeSn, at 1.7 and 2.6 times the measured."}, "notes": ["BoltzTraP2 interpolated the bands from 2020 irreducible k-points. The sums over the Fermi surface are at 300 K, without spin–orbit coupling. The plasma frequency is Drude's, unscreened. All electrons are taken to have one mean free path λ, which isn't calculated. Correlations that make electrons heavier are left out."], "caution": "The crystal's structure or ground state is in some doubt; see the notes after the results.", "structure": {"cell": {"a": 7.019, "b": 4.321, "c": 10.433}, "sites": [["Ca", "4c", 0.2257, 0.25, 0.1741], ["Ag", "4c", 0.4577, 0.25, 0.9004], ["Ga", "4c", 0.0749, 0.25, 0.8545], ["Ga", "4c", 0.2911, 0.25, 0.4654]], "relaxed_in": "r²SCAN", "starting_structure": "a guess, made by putting other elements into another crystal's structure, and relaxing or resizing it with learned potentials"}, "values": {"plasma_frequency_eV": 3.88, "rms_fermi_velocity_1e5_m_per_s": 5.84, "resistivity_times_mean_free_path_1e-16_ohm_m2": 20.3, "lowest_plasma_frequency_eV": 3.07, "highest_plasma_frequency_eV": 5.01, "resistivity_times_mean_free_path_along_best_axis_1e-16_ohm_m2": 12.0, "resistivity_times_mean_free_path_along_worst_axis_1e-16_ohm_m2": 35.3}, "ground_state": {"method": "r²SCAN", "program": "dft", "energy_above_hull_meV_per_atom": 2, "magnetic_order": "none"}, "notes_on_the_results": {"notes": ["The plasma frequency is 5.01 eV along b, 3.27 along a and 3.07 along c, with a root mean square of 3.88. On their own k-mesh, these sums have 0.33 states per eV and atom at the Fermi level.", "The resistivity times λ is 12.0 × 10⁻¹⁶ Ω m² along b, 27.3 along a and 35.3 along c, with a harmonic mean of 20.3.", "The remaining notes are on the crystal's structure and ground state.", "Learned potentials relaxed some other structures of this formula and put them higher, and DFT didn't calculate them, so one may still be lower."]}, "run_times": {"this_property": ["r²SCAN single point with band energies, 10 runs (16 atoms, 144 k-points): from 15 s (bands at 54 k-points) to 63 s (bands at 770 k-points) on 16 vCPUs (AMD EPYC), summing to 6.2 min.", "BoltzTraP2, band interpolation and Boltzmann transport, 5 runs (16 atoms, 6 bands): from 5 s (54 irreducible k-points) to 29 s (2,020 irreducible k-points) on 4 vCPUs (AMD EPYC), summing to 56 s.", "Together these used 1.7 vCPU-hours."]}}